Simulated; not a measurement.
{"formula": "GaSbO3", "space_group": "Pcca", "property": "Bader charges", "method": {"name": "r²SCAN, with Bader's analysis of the density", "program": "our DFT code", "known_error": "In our tests on over 100 crystals, our DFT code's and VASP's mean charges of an element differed by 0.01 e in the median, and by about 0.3 e at most, in perchlorates, where our DFT code's match a calculation with all the electrons."}, "notes": ["A Bader charge is not an oxidation state: in a salt it's usually smaller, and in an alloy it also counts how the atoms share the space.", "Our own script averages the atoms' charges, and gives any maximum of the density on a bond between two like atoms of a non-metal or metalloid to those atoms.", "The values leave out spin–orbit coupling.", "The remaining notes are on the crystal's structure and ground state.", "The gap in r²SCAN is typically 20 to 30% too narrow, by our tests."], "structure": {"cell": {"a": 5.338, "b": 5.042, "c": 9.947}, "sites": [["Ga", "4d", 0.25, 0, 0.142], ["Sb", "4e", 0.25, 0.5, 0.3973], ["O", "4c", 0, 0.1274, 0.25], ["O", "8f", 0.0929, 0.2726, 0.5441]], "relaxed_in": "r²SCAN", "starting_structure": "a guess, made by putting other elements into another crystal's structure, and relaxing or resizing it with learned potentials"}, "values": {"mean_charges_e": {"Ga": 1.97, "Sb": 2.0, "O": -1.32}, "mean_basin_volumes_Å3": {"Ga": 8.4, "Sb": 17.5, "O": 13.7}}, "ground_state": {"method": "r²SCAN", "program": "our DFT code", "energy_above_hull_meV_per_atom": 66, "magnetic_order": "none"}, "run_times": {"this_property": ["Our DFT code, r²SCAN single point with Bader charges (20 atoms, 144 k-points): 33 s on 4 vCPUs (AMD EPYC)."]}}